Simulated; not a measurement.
{"formula": "Y4Au9Al13", "space_group": "P-6m2", "property": "orbital make-up of the electronic states", "method": {"name": "r²SCAN, with Löwdin's projections of the states", "program": "our DFT code", "known_error": "In our tests on 61 crystals, our DFT code and VASP agreed within 0.05 eV on a centre and 1 point on a share nine times in ten, but another choice of orbitals often changes a share by 10 to 60% of itself, and typically moves a centre by 0.1 eV, or by 0.3 for an early metal's d and 0.7 for a metal's p."}, "notes": ["Our DFT code projects the states on free atoms' orbitals, made orthogonal by Löwdin's method, and our own script averages over energy, so counts and shares are approximate.", "A shell's centre is the mean energy of the middle 80% of its filled states, over all its element's atoms, and its marks are the means around their 10% and 90% points. Its count includes its share of the bonds, so a formally empty shell has one too.", "Energies are from the Fermi level, and states are counted down to −12 eV, or −17 for Y 4d and Al 3p. A shell may have gaps between its marks, so its centre is a mean and needn't be a level. Weight in a distant band can pull a mark far out, and the centre too.", "Densities of states are of both spins, and are converged to about 5%, except beside narrow peaks and in dips. Those at the Fermi level are averaged over about 0.1 eV, so beside a steep edge they take in its tail.", "The rest of the states lies in shells that aren't named, such as most elements' outer s, or in no orbital, as between the atoms. Most metals' empty p shells aren't projected on, so their neighbours' counts and shares take in part of that weight.", "The d shell of Y is wide enough to take in part of the neighbours' states, so its weight in the filled states and at the Fermi level can be too high.", "These states are calculated without spin–orbit coupling, which would split Au 5d."], "values": {"filled_shells": {"Y 4d": {"electrons_per_atom": 2.1, "centre_eV": -2.48, "lower_mark_eV": -6.8, "upper_mark_eV": -0.3}, "Au 5d": {"electrons_per_atom": 9.5, "centre_eV": -6.01, "lower_mark_eV": -7.1, "upper_mark_eV": -4.6}, "Al 3p": {"electrons_per_atom": 2.4, "centre_eV": -3.88, "lower_mark_eV": -8.2, "upper_mark_eV": -0.7}}, "states_at_the_fermi_level_per_eV_per_atom": 0.35, "mean_states_per_eV_per_atom_in_ranges_from_the_fermi_level": {"−1.5 to 0 eV": 0.39, "−0.3 to 0 eV": 0.34, "0 to 0.3 eV": 0.32, "0 to 1.5 eV": 0.26}, "shares_at_the_fermi_level_percent": {"Al 3p": 42, "Y 4d": 31, "Au 5d": 8, "the rest": 19}, "states_at_the_fermi_level_per_eV_per_atom_of_its_element": {"Y 4d": 0.7, "Au 5d": 0.078, "Al 3p": 0.29}}, "structure": {"cell": {"a": 11.652, "c": 4.122}, "sites": [["Y", "1a", 0, 0, 0], ["Y", "3k", 0.4616, 0.5384, 0.5], ["Au", "3j", 0.2113, 0.7887, 0], ["Au", "3j", 0.5788, 0.4212, 0], ["Au", "3k", 0.88, 0.12, 0.5], ["Al", "1c", "1/3", "2/3", 0], ["Al", "3k", 0.1347, 0.8653, 0.5], ["Al", "3k", 0.7514, 0.2486, 0.5], ["Al", "6l", 0.322, 0.0398, 0]], "relaxed_in": "r²SCAN", "starting_structure": "a guess, made by putting other elements into another crystal's structure, and relaxing or resizing it with learned potentials"}, "ground_state": {"method": "r²SCAN", "program": "our DFT code", "energy_above_hull_meV_per_atom": 0, "magnetic_order": "none"}, "notes_on_the_results": {"notes": ["Within 1.5 eV of the Fermi level the density of states, per eV and atom and averaged over about 0.1 eV, is highest (0.46) at −0.80 eV. Within 1.5 eV of the Fermi level it is lowest (0.13) at +1.35 eV."]}, "run_times": {"this_property": ["Our DFT code, r²SCAN single point with density of states (26 atoms, 144 k-points, 784-point k-mesh for the density of states): 92 s on 16 vCPUs (AMD EPYC)."]}}